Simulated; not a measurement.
{"series": "Ions by the loss of I from LaIₙ, in the gas", "what_changes": "the number of I ligands, n", "about": "These values are gathered from the members' own records, and the series may have further members that aren't given here. A pair of members is compared in the methods that have both. The methods disagree on it if two put it in opposite orders, each by more than any stated margin, and it's otherwise too close to tell if one is within that margin. Signs are counted likewise. A percentage is null where the mean size is within the margin. Agreement between methods doesn't show that they're right.", "quantities": [{"quantity": "the threshold at 0 K of dissociative attachment, with the electron on what is lost, in eV", "methods_and_checks": ["A threshold is the least energy that an electron has to bring for the parts at rest, with no barrier or resonance calculated, and a negative one means that the step gives out energy. Single points in PySCF, in a triple-zeta basis with diffuse functions (quadruple zeta for CCSD(T)), on ωB97X-D3(BJ) structures, with a shared spin–orbit shift and, unless the value is vertical, zero-point energy. A member may never have been made. Each ion has the lowest form that any start reached. Other isomers weren't searched for, and may lie lower. Thresholds of attachment aren't checked against measurements."], "members": [{"member": "e⁻ + LaI2 → LaI + I⁻", "note": "The methods disagree on the spin of LaI: the triplet is lower in PBE0-D3(BJ) and r²SCAN-D4, by up to 0.05 eV. The relaxed LaI is taken as the singlet in every method. In ωB97M-V, LaI is a mixture of spins (⟨S²⟩ is 0.37, against 0.00 for a pure singlet), and no energy is corrected for that.", "ωB97M-V": 0.75, "PBE0-D3(BJ)": 0.85, "r²SCAN-D4": 0.78, "B2GP-PLYP-D3(BJ)": 1.06, "CCSD(T)": 0.74}, {"member": "e⁻ + LaI3 → LaI2 + I⁻", "ωB97M-V": 0.97, "PBE0-D3(BJ)": 0.9, "r²SCAN-D4": 0.85, "B2GP-PLYP-D3(BJ)": 0.94, "CCSD(T)": 0.92}], "agreement": {"margin": 0.05, "all methods": {"on_each_member's_sign": {"agree": 2, "disagree": 0}, "on_each_pair's_order": {"agree": 0, "disagree": 1}}, "PBE0-D3(BJ) against ωB97M-V": {"on_each_member's_sign": {"agree": 2, "disagree": 0}, "on_each_pair's_order": {"agree": 0, "disagree": 0, "too_close_to_tell": 1}, "mean_difference": 0.015, "mean_absolute_difference_as_percent_of_the_mean_size": 9.9, "mean_absolute_difference_in_changes_between_members_as_percent_of_their_mean_size": 77.3}, "r²SCAN-D4 against ωB97M-V": {"on_each_member's_sign": {"agree": 2, "disagree": 0}, "on_each_pair's_order": {"agree": 1, "disagree": 0}, "mean_difference": -0.045, "mean_absolute_difference_as_percent_of_the_mean_size": 8.7, "mean_absolute_difference_in_changes_between_members_as_percent_of_their_mean_size": 68.2}, "B2GP-PLYP-D3(BJ) against ωB97M-V": {"on_each_member's_sign": {"agree": 2, "disagree": 0}, "on_each_pair's_order": {"agree": 0, "disagree": 1}, "mean_difference": 0.14, "mean_absolute_difference_as_percent_of_the_mean_size": 19.8, "mean_absolute_difference_in_changes_between_members_as_percent_of_their_mean_size": 154.5}, "CCSD(T) against ωB97M-V": {"on_each_member's_sign": {"agree": 2, "disagree": 0}, "on_each_pair's_order": {"agree": 1, "disagree": 0}, "mean_difference": -0.03, "mean_absolute_difference_as_percent_of_the_mean_size": 3.5, "mean_absolute_difference_in_changes_between_members_as_percent_of_their_mean_size": 18.2}}}]}